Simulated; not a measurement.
{"formula": "Hf3Rh4Ag", "space_group": "R-3m", "property": "orbital make-up of the electronic states", "method": {"name": "r²SCAN, with Löwdin's projections of the states", "program": "our DFT code", "known_error": "In our tests on 61 crystals, our DFT code and VASP agreed within 0.05 eV on a centre and 1 point on a share nine times in ten, but another choice of orbitals often changes a share by 10 to 60% of itself, and typically moves a centre by 0.1 eV, or by 0.3 for an early metal's d and 0.7 for a metal's p."}, "notes": ["Our DFT code projects the states on free atoms' orbitals, made orthogonal by Löwdin's method, and our own script averages over energy, so counts and shares are approximate.", "A shell's centre is the mean energy of the middle 80% of its filled states, over all its element's atoms, and its marks are the means around their 10% and 90% points. Its count includes its share of the bonds, so a formally empty shell has one too.", "Energies are from the Fermi level, and states are counted down to −12 eV, or −17 for Hf 5d. A shell may have gaps between its marks, so its centre is a mean and needn't be a level. Weight in a distant band can pull a mark far out, and the centre too.", "Densities of states are of both spins, and are converged to about 5%, except beside narrow peaks and in dips. Those at the Fermi level are averaged over about 0.1 eV, so beside a steep edge they take in its tail.", "The rest of the states lies in shells that aren't named, such as most elements' outer s, or in no orbital, as between the atoms. Most metals' empty p shells aren't projected on, so their neighbours' counts and shares take in part of that weight.", "These states are calculated without spin–orbit coupling, which would split Hf 5d."], "structure": {"cell": {"a": 4.551, "c": 22.216}, "sites": [["Hf", "3a", 0, 0, 0], ["Hf", "6c", 0, 0, 0.2425], ["Rh", "6c", 0, 0, 0.1182], ["Rh", "6c", 0, 0, 0.3702], ["Ag", "3b", 0, 0, 0.5]], "relaxed_in": "r²SCAN", "starting_structure": "a guess, made by putting other elements into another crystal's structure, and relaxing or resizing it with learned potentials"}, "values": {"filled_shells": {"Hf 5d": {"electrons_per_atom": 2.8, "centre_eV": -3.38, "lower_mark_eV": -5.4, "upper_mark_eV": -0.9}, "Rh 4d": {"electrons_per_atom": 8.3, "centre_eV": -3.22, "lower_mark_eV": -5.0, "upper_mark_eV": -1.8}, "Ag 4d": {"electrons_per_atom": 9.7, "centre_eV": -5.24, "lower_mark_eV": -6.0, "upper_mark_eV": -2.9}}, "states_at_the_fermi_level_per_eV_per_atom": 0.62, "mean_states_per_eV_per_atom_in_ranges_from_the_fermi_level": {"−1.5 to 0 eV": 0.38, "−0.3 to 0 eV": 0.41, "0 to 0.3 eV": 0.74, "0 to 1.5 eV": 0.77}, "shares_at_the_fermi_level_percent": {"Rh 4d": 45, "Hf 5d": 32, "Ag 4d": 1, "the rest": 22}, "states_at_the_fermi_level_per_eV_per_atom_of_its_element": {"Hf 5d": 0.53, "Rh 4d": 0.56, "Ag 4d": 0.054}}, "ground_state": {"method": "r²SCAN", "program": "our DFT code", "energy_above_hull_meV_per_atom": 22, "magnetic_order": "none"}, "notes_on_the_results": {"notes": ["Within 1.5 eV of the Fermi level the density of states, per eV and atom and averaged over about 0.1 eV, is highest (0.97) at +1.00 eV. Within 1.5 eV of the Fermi level it is lowest (0.23) at −0.45 eV."]}, "run_times": {"this_property": ["Our DFT code, r²SCAN single point with density of states (8 atoms, 9×9×9 k-mesh, 17×17×17 k-mesh for the density of states): 36 s on 16 vCPUs (AMD EPYC)."]}}